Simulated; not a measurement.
{"property": "wetting of a surface by a metal: the energies of its first pseudomorphic layers", "metal": "Al", "substrate": "Au(110)", "series": ["Whole layers on Au(110), by the metal", "Whole layers of Al, by the substrate"], "slab": "The slab was cut from the bulk crystal, and its lowest 3 atoms are held. Its cell has 11 atoms.", "method": "Plane-wave PAW DFT, with a dipole correction, a 17×12 k-mesh shifted off Γ and 0.15 eV of Gaussian smearing, from which the energies are extrapolated to none. r²SCAN+rVV10 (cutoff 450 eV) chose the structures. PBEsol (420 eV), rev-vdW-DF2 (420 eV) and RPBE (420 eV) relaxed those again wherever they give a value, with no wider search. Each of these has its own lattice constant. In the DFT code each final energy had a search for lower electronic states with collinear spins, which doesn't try every magnetic order. There is no spin–orbit, zero-point or thermal term, and no vibrations were calculated. The free atom is in each method's lowest state, which needn't be the real atom's.", "search": "Each layer has one atom in the face's smallest cell. It was relaxed from each deep hollow of the best stack so far. The stacks of two and three were also built whole on the clean slab, with each layer in either of its two deepest places, and relaxed. Each method then relaxed the best again from a shifted start with no symmetry, while the other places may be saddles. The buried layer began as the first, with its atom and the substrate's top one swapped. The face's smallest cell allows nothing with a longer period, such as a slightly denser or looser layer, a dislocation, a ripple, or an alloy or antiferromagnetic order within a layer, any of which could lie lower. The clean face is unreconstructed too, which favours wetting where the real one reconstructs.", "definitions": "A layer's energy is the best stack's with it less the best without it, for each atom, over the unstrained bulk metal. If the first is negative, a whole layer is lower than large islands on this bare surface, so the metal wets it in equilibrium. If it's positive, this pseudomorphic layer alone doesn't wet.", "known_errors": "This method missed our own mark against measurements. In r²SCAN+rVV10 the first layer's sign gave the observed growth in 29 of 35 pairs, and wrongly said 'wets' in 1 and 'does not wet' in 5, while guessing that metals alone are wetted gets 29. Most of the latter misses are cobalt's. Real growth needn't be in equilibrium, and no nitride or carbide was among those pairs. On twelve of their own faces, metals' layers, which should be zero, were within 0.04 eV of it (about 1% of their cohesive energies). The smallest cell can hold a layer that isn't stable. ", "doubts": ["Some of these results are doubtful; see the notes after them."], "layers'_energies_over_the_bulk_metal_eV": {"layer 1": {"r²SCAN+rVV10": -0.8, "PBEsol": -0.81, "rev-vdW-DF2": -0.8}, "layer 2": {"r²SCAN+rVV10": 0.17, "PBEsol": 0.12, "rev-vdW-DF2": 0.13}, "layer 3": {"r²SCAN+rVV10": -0.19, "PBEsol": -0.16, "rev-vdW-DF2": -0.17, "RPBE": -0.18}}, "agreement_on_the_sign": {"layer 1": "all 3 methods agree", "layer 2": "all 3 methods agree", "layer 3": "all 4 methods agree"}, "whole_stack_of_1_over_the_bulk_metal_for_each_cell_eV": {"r²SCAN+rVV10": -0.8, "PBEsol": -0.81, "rev-vdW-DF2": -0.8, "RPBE": -1.1}, "whole_stack_of_2_over_the_bulk_metal_for_each_cell_eV": {"r²SCAN+rVV10": -0.63, "PBEsol": -0.69, "rev-vdW-DF2": -0.67, "RPBE": -0.36}, "first_layer's_change_of_the_surface_energy_J_per_m2": {"r²SCAN+rVV10": -1.08, "PBEsol": -1.11, "rev-vdW-DF2": -1.06}, "first_layer's_binding_against_free_atoms_eV": {"r²SCAN+rVV10": 4.54, "PBEsol": 4.62, "rev-vdW-DF2": 4.15}, "first_layer_buried_under_the_substrate's_top_layer_over_lying_on_it_eV": {"r²SCAN+rVV10": -0.07, "PBEsol": -0.15, "rev-vdW-DF2": -0.11}, "free_atom's_unpaired_electrons": {"r²SCAN+rVV10": 1.0, "PBEsol": 1.0, "rev-vdW-DF2": 1.0, "RPBE": 1.0}, "bulk_metal_cohesive_energy_eV": {"r²SCAN+rVV10": 3.74, "PBEsol": 3.81, "rev-vdW-DF2": 3.35, "RPBE": 3.16}, "in_r²SCAN+rVV10": {"surface_cell_ang": [[2.9, 0.0], [0.0, 4.101]], "bulk_metal": "fcc, with a = 3.990 Å", "principal_strains_of_the_layers_percent": {"against its own fcc (110)": [2.8, 2.8]}, "clean_slab": {"work_function_eV": 4.99}, "with 1 layer": {"neighbours_beneath_from_the_first_layer_up": ["1 Au at 2.57 Å and 4 Au at 2.58 Å, and straight above Au at a depth of 2.57 Å"], "bader_charges_from_the_first_layer_up_e": [1.69], "Hirshfeld_moments_from_the_first_layer_up_muB": [0.0], "work_function_eV": 4.01, "atoms_ang": ["Au 0.000 0.000 2.000", "Au 1.450 2.050 3.450", "Au 0.000 0.000 4.900", "Au 1.450 2.050 6.349", "Au 0.000 0.000 7.803", "Au 1.450 2.050 9.247", "Au 0.000 0.000 10.713", "Au 1.450 2.050 12.139", "Au 0.000 0.000 13.649", "Au 1.450 2.050 15.018", "Au 0.000 0.000 16.977", "Al 1.450 2.050 17.584"]}, "with 2 layers": {"neighbours_beneath_from_the_first_layer_up": ["1 Au at 2.70 Å and 4 Au at 2.76 Å, and straight above Au at a depth of 2.70 Å", "1 Au at 2.62 Å and 4 Al at 2.91 Å, and straight above Au at a depth of 2.62 Å"], "bader_charges_from_the_first_layer_up_e": [1.14, 0.42], "Hirshfeld_moments_from_the_first_layer_up_muB": [0.0, 0.0], "work_function_eV": 4.29, "atoms_ang": ["Au 0.000 0.000 2.000", "Au 1.450 2.050 3.450", "Au 0.000 0.000 4.900", "Au 1.450 2.050 6.350", "Au 0.000 -0.002 7.810", "Au 1.449 2.048 9.250", "Au 0.000 -0.003 10.716", "Au 1.449 2.047 12.158", "Au 0.000 -0.004 13.625", "Au 1.450 2.046 15.081", "Au 0.000 -0.005 16.630", "Al 1.450 2.046 17.780", "Al 2.899 4.096 19.251"]}, "with 3 layers": {"neighbours_beneath_from_the_first_layer_up": ["1 Au at 2.62 Å and 4 Au at 2.70 Å, and straight above Au at a depth of 2.62 Å", "1 Au at 2.60 Å and 4 Al at 2.98 Å, and straight above Au at a depth of 2.60 Å", "1 Al at 2.74 Å and 4 Al at 2.76 Å, and straight above Al at a depth of 2.74 Å"], "top_layer's_other_places_over_this_one_eV": {"4 Al at 2.67 Å and 2 Al at 3.04 Å": 0.48}, "bader_charges_from_the_first_layer_up_e": [1.33, 0.57, -0.12], "Hirshfeld_moments_from_the_first_layer_up_muB": [0.0, 0.0, 0.0], "work_function_eV": 4.19, "atoms_ang": ["Au 0.000 0.000 2.000", "Au 1.450 2.050 3.450", "Au 0.000 0.000 4.900", "Au 1.452 2.050 6.350", "Au 0.005 -0.001 7.810", "Au 1.457 2.049 9.255", "Au 0.010 -0.001 10.716", "Au 1.461 2.049 12.162", "Au 0.012 -0.002 13.641", "Au 1.462 2.048 15.081", "Au 0.012 -0.002 16.702", "Al 1.462 2.049 17.700", "Al 2.912 4.099 19.306", "Al 4.362 6.150 20.444"]}, "with the buried layer": {"top_atoms_ang": ["Au 0.002 0.000 13.668", "Au 1.452 2.050 14.978", "Al -1.448 -0.001 16.832", "Au 2.902 2.049 17.512"]}}, "notes_on_the_results": {"doubts": ["In RPBE the substrate is torn under the stack of 1, but intact in r²SCAN+rVV10, so layer 1's energy isn't given there. The whole stack's is.", "In RPBE the substrate is intact under the stack of 2, but torn under that of 1, so layer 2's energy isn't given there. The whole stack's is.", "With the stack of 1, a layer moved from r²SCAN+rVV10's structure by 1.7 Å in RPBE, so that energy is of another structure, which also affects any that is counted from it.", "Under the stack of 1 an atom of the substrate moved by 0.6 Å in r²SCAN+rVV10, 0.5 Å in PBEsol, 0.6 Å in rev-vdW-DF2 and 2.1 Å in RPBE, so the energy there includes a change of the substrate itself.", "A stack of 1 under which the substrate had torn or sheared, by over 0.8 Å, was 0.36 eV lower in r²SCAN+rVV10, and was set aside."]}, "run_times": ["r²SCAN+rVV10 relaxation of a bulk metal in the DFT code, 2 runs (1 atoms): 7 to 8 s each on 8 vCPUs (AMD EPYC).", "r²SCAN+rVV10 relaxation of a clean slab (11 atoms): 105 s on 16 vCPUs (AMD EPYC).", "r²SCAN+rVV10 relaxation of whole layers, with the search for lower states, in the DFT code, 22 runs (12 to 14 atoms): 164 to 565 s each on 8 vCPUs (AMD EPYC, AMD EPYC 9755, Intel Xeon).", "r²SCAN+rVV10 relaxation of whole layers from a shifted start, with no symmetry, in the DFT code, 5 runs (12 to 14 atoms): 112 to 305 s each on 8 vCPUs (AMD EPYC).", "PBEsol relaxation of a bulk metal in the DFT code, 2 runs (1 atoms): 5 to 7 s each on 8 vCPUs (AMD EPYC).", "PBEsol relaxation of a clean slab (11 atoms): 14 s on 16 vCPUs (AMD EPYC).", "PBEsol relaxation of whole layers, with the search for lower states, in the DFT code, 5 runs (12 to 14 atoms): 85 to 166 s each on 8 vCPUs (AMD EPYC).", "PBEsol relaxation of whole layers from a shifted start, with no symmetry, in the DFT code, 4 runs (12 to 14 atoms): 69 to 195 s each on 8 vCPUs (AMD EPYC).", "rev-vdW-DF2 relaxation of a bulk metal in the DFT code, 2 runs (1 atoms): 6 to 7 s each on 8 vCPUs (AMD EPYC).", "rev-vdW-DF2 relaxation of a clean slab (11 atoms): 14 s on 16 vCPUs (AMD EPYC).", "rev-vdW-DF2 relaxation of whole layers, with the search for lower states, in the DFT code, 5 runs (12 to 14 atoms): 113 to 208 s each on 8 vCPUs (AMD EPYC).", "rev-vdW-DF2 relaxation of whole layers from a shifted start, with no symmetry, in the DFT code, 4 runs (12 to 14 atoms): 100 to 238 s each on 8 vCPUs (AMD EPYC).", "RPBE relaxation of a bulk metal in the DFT code, 2 runs (1 atoms): 6 to 7 s each on 8 vCPUs (AMD EPYC).", "RPBE relaxation of a clean slab (11 atoms): 13 s on 16 vCPUs (AMD EPYC).", "RPBE relaxation of whole layers, with the search for lower states, in the DFT code, 5 runs (12 to 14 atoms): 120 to 217 s each on 8 vCPUs (AMD EPYC).", "RPBE relaxation of whole layers from a shifted start, with no symmetry, in the DFT code, 4 runs (12 to 14 atoms): 91 to 159 s each on 8 vCPUs (AMD EPYC).", "r²SCAN+rVV10 single point of a clean slab, with the search for lower states, in the DFT code (11 atoms): 83 s on 16 vCPUs (AMD EPYC).", "r²SCAN+rVV10 states of a free atom in the DFT code (1 atoms): 222 s on 8 vCPUs (AMD EPYC).", "PBEsol single point of a clean slab, with the search for lower states, in the DFT code (11 atoms): 58 s on 16 vCPUs (AMD EPYC).", "PBEsol states of a free atom in the DFT code (1 atoms): 65 s on 8 vCPUs (AMD EPYC).", "rev-vdW-DF2 single point of a clean slab, with the search for lower states, in the DFT code (11 atoms): 54 s on 16 vCPUs (AMD EPYC).", "rev-vdW-DF2 states of a free atom in the DFT code (1 atoms): 147 s on 8 vCPUs (AMD EPYC).", "RPBE single point of a clean slab, with the search for lower states, in the DFT code (11 atoms): 54 s on 16 vCPUs (AMD EPYC).", "RPBE states of a free atom in the DFT code (1 atoms): 41 s on 8 vCPUs (AMD EPYC)."]}